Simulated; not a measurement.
{"material": "Pbcn FeAl₃Si₂(100) on P2/c ScNbO₄(110)", "family": "metals on semiconductors and insulators", "design": {"substrate": "ScNbO4", "film": "FeAl3Si2", "fit": 1}, "method": "One abrupt interface between two stoichiometric slabs in vacuum, at 0 K, with the film strained to the substrate. Indices are on the axes of each space group's standard setting. Each crystal was relaxed beforehand in r²SCAN+rVV10 in VASP. The learned potential PET-MAD ranked its faces and endings, and with D3 chose the arrangement, and but for magnetic metals and some other magnets set the film's thinning and inner displacements and each slab's far face, which DFT holds as they are. r²SCAN+rVV10 in our DFT code (PAW, 480 eV, dipole correction) relaxed up to 6 Å on each side of the interface, and the same atoms of each slab alone, for up to three pairs of endings. The values are those of the pair with the highest work of separation less the cost of its two cuts, which is the potential's less what the bare slabs gain in DFT. Band edges are those of the unstrained bulk crystals in HSE06, plus any spin–orbit shift from r²SCAN in VASP, lined up by the atoms' potentials in each slab's middle, and followed to the interface along any field there.", "check_against_measurements": {"summary": "The barriers were compared with published measurements on 249 pairs, whatever face was measured and with a pair's two barriers related by its measured gap, and were 0.45 eV off for electrons and 0.53 for holes (root mean square), with the largest misses on wide gaps. Their differences between two substrates under one metal beat predicting none, though for electrons only narrowly without the gaps of over 5 eV, but those between two metals on one substrate didn't: they were 0.44 eV off against 0.38, though 70% of those measured at 0.2 eV or more had the right sign. The works were compared with those of 62 pairs, mostly from liquid drops on ceramics or glass and then raised by 28% (the median by which the solid metals' calculated surface energies exceed their liquids' measured surface tensions), and were 0.76 J/m² too high on average, most of all on nitrides, SiC and diamond, and their differences were worse than predicting none (1.04 against 0.54 J/m²). The dipole is unchecked. Where two metals' barriers were calculated to differ by 0.65 eV or more, the measured difference was typically a third of that, so a ranking of metals is the calculation's, and may not hold in real contacts. The 25 electron barriers that were calculated at 0.6 eV or less, with 1.5 eV or more for holes, were 0.5 eV too low on average. About a fifth of the library was added after this comparison: most of its magnets, ordered alloys and semimetals, every crystal of over 24 atoms, and those with Pr, Nd or a noble gas. Eleven electron barriers with those metals, seven of them Cr's, were then 0.77 eV off, or 0.43 without Cr on BN, which was 2.2 eV too low. Three more were stopped unfinished.", "properties": {"electron barrier": {"bar": "missed, with an error in a change of substrate of 0.63 eV, against a bar of 0.40 and 1.31 for predicting no change", "least_change_taken_as_resolved": "0.65 eV"}, "hole barrier": {"bar": "missed, with an error in a change of substrate of 0.80 eV, against a bar of 0.40 and 1.71 for predicting no change", "least_change_taken_as_resolved": "0.8 eV"}}, "failed": {"a barrier's change between two metals on one substrate": "an error of 0.44 eV, against a bar of 0.40 and 0.38 for predicting no change", "work of separation": "an error in a change of 1.04 J/m², against a bar of 0.45 and 0.54 for predicting no change"}}, "known_limit": "Against measurements of liquid metals on crystals with a gap, this method's works of separation did worse than predicting no change. They are those of ideal, clean faces, and can be many times the measured ones, above all on diamond, SiC and nitrides.", "warnings": ["Nothing tests how far the two crystals would react in time, or whether this interface could be grown. Other faces, endings or oxygen contents can give very different values."], "caution": "Some of these results are doubtful; see the notes after them.", "substrate": {"formula": "ScNbO4", "space_group": "P2/c", "lattice_lengths_A": [4.818, 5.673, 5.089], "face": "(110)", "cells_in_the_ending": 1, "outer_planes_before_relaxing": "ScNbO₂, O₂ at 0.8 Å, O₂ at 2.0 Å, ScNbO₂ at 2.7 Å", "on_the_relaxed_bare_face": "each element's outermost atom lies at a depth of 0.0 Å for O, 0.6 Å for Sc and 0.7 Å for Nb", "hse06_gap_eV": 5.14, "r2scan_rvv10_gap_without_spin_orbit_coupling_eV": 4.0, "spin_orbit_coupling_included": true, "bare_ionisation_energy_eV": 8.01, "bare_electron_affinity_eV": 2.87}, "film": {"formula": "FeAl3Si2", "space_group": "Pbcn", "lattice_lengths_A": [6.012, 6.014, 9.382], "face": "(100)", "cells_in_the_ending": 1, "outer_planes_before_relaxing": "Al₂Si₂, Fe₂Al₂ at 1.0 Å, Al₂Si₂ at 1.9 Å", "on_the_relaxed_bare_face": "each element's outermost atom lies at a depth of 0.0 Å for Si, 0.2 Å for Al and 1.1 Å for Fe", "note": "The lattice lengths are the unstrained crystal's, and the bare levels the strained film's.", "bare_work_function_eV": 4.71}, "fit": "2 cells of FeAl₃Si₂(100) on 3 of ScNbO₄(110), with [001] along [1-1-1], in 113.6 Å² and 276 atoms; the film is strained by +4.4% and −3.6% in the plane and +0.1% along its normal", "values": {"electron_barrier_eV": 0.61, "hole_barrier_eV": 4.53, "work_of_separation_J_per_m2": 1.28, "shortest_distance_across_A": 1.71, "interface_dipole_eV": 1.23}, "standard_errors": {}, "definitions": {"electron_barrier_eV": "The substrate's conduction edge less the Fermi level.", "hole_barrier_eV": "The Fermi level less the substrate's valence edge.", "work_of_separation_J_per_m2": "The energy to part the interface into two relaxed slabs, with the film still strained.", "shortest_distance_across_A": "The shortest distance between an atom of the substrate and one of the film.", "interface_dipole_eV": "How far joining raises the film's levels against the substrate's, from where a common vacuum level puts them."}, "search": ["the learned potential PET-MAD, with D3's dispersion, relaxed 32 placings, and has a work of separation of 1.50 J/m² for this one", "ScNbO₄ ends, before relaxing and in one cell of its face, in ScNbO₂, O₂ at 0.8 Å, O₂ at 2.0 Å, ScNbO₂ at 2.7 Å", "FeAl₃Si₂ ends, before relaxing and in one cell of its face, in Al₂Si₂, Fe₂Al₂ at 1.0 Å, Al₂Si₂ at 1.9 Å"], "other_endings": [], "bonding": "shortest distance across 1.71 Å (Si–O, the film's atom first); contacts within 1.17 times their covalent radii and 0.7 Å of both atoms' shortest: Si–O 2.6 per nm² at 1.71–1.83 Å, Al–O 6.2 per nm² at 1.82–1.90 Å, Fe–Nb 0.9 per nm² at 2.52 Å, Si–Sc 0.9 per nm² at 2.82 Å, Al–Nb 2.6 per nm² at 2.88–3.23 Å, Fe–Sc 0.9 per nm² at 2.89 Å", "structure": {"cell_A": [[-5.185, 7.442, 0.0], [-10.082, -7.442, 0.0], [0.0, 0.0, 44.8]], "symbols": "O O Sc Nb O O O O Nb Sc O O O O Sc Nb O O O O Nb Sc O O O O Sc Nb O O O O Nb Sc O O O O Sc Nb O O O O Nb Sc O O O O Sc Nb O O O O Nb Sc O O O O Sc Nb O O O O Nb Sc O O O O Sc Nb O O O O Nb Sc O O O O Sc Nb O O O O Nb Sc O O O O Sc Nb O O O O Nb Sc O O O O Sc Nb O O O O Nb Sc O O O O Sc Nb O O O O Nb Sc O O O O Sc Nb O O O O Nb Sc O O O O Sc Nb O O O O Nb Sc O O O O Sc Nb O O O O Nb Sc O O O O Sc Nb O O O O Nb Sc O O Si Si Al Al Fe Fe Al Al Al Al Si Si Si Si Al Al Fe Fe Al Al Al Al Si Si Si Si Al Al Fe Fe Al Al Al Al Si Si Si Si Al Al Fe Fe Al Al Al Al Si Si Si Si Al Al Fe Fe Al Al Al Al Si Si Si Si Al Al Fe Fe Al Al Al Al Si Si Si Si Al Al Fe Fe Al Al Al Al Si Si Si Si Al Al Fe Fe Al Al Al Al Si Si", "substrate_atoms": 180, "positions_from_the_learned_potential_A": [[-5.86, 4.29, 7.32], [-6.35, 0.84, 7.26], [-6.1, 6.29, 7.9], [-6.36, 2.58, 7.99], [-8.08, 2.98, 8.39], [-4.24, -0.56, 8.5], [-5.47, 2.3, 9.64], [-7.08, 5.98, 9.63], [-3.57, -0.53, 10.21], [-8.78, 3.16, 10.26], [-7.92, 1.18, 10.46], [-4.49, -2.45, 10.5], [-5.28, 7.29, 11.29], [-7.03, 3.67, 11.34], [-6.2, 1.62, 11.55], [-6.21, 5.34, 11.56], [-2.63, -1.09, 12.07], [-9.57, 2.64, 12.19], [-5.44, 5.28, 13.28], [-7.16, 1.58, 13.37], [-8.76, 2.6, 13.88], [-3.62, -1.12, 13.89], [-7.99, 4.3, 14.11], [-9.7, 0.67, 14.14], [-5.28, 2.95, 14.98], [-1.9, -0.68, 15.01], [-6.26, 4.74, 15.23], [-6.22, 1.01, 15.23], [-7.82, 2.04, 15.75], [-4.45, -1.66, 15.84], [-5.44, 0.96, 16.95], [-7.25, 4.7, 17.04], [-3.67, -1.72, 17.56], [-8.81, 2.0, 17.56], [-2.9, -0.02, 17.78], [-9.8, 3.79, 17.81], [-5.37, 6.06, 18.65], [-7.09, 2.43, 18.68], [-6.26, 0.42, 18.9], [-6.31, 4.13, 18.91], [-7.92, 5.16, 19.42], [-9.63, 1.45, 19.52], [-5.58, 4.08, 20.66], [-7.27, 0.31, 20.7], [-8.77, 1.4, 21.17], [-3.78, -2.35, 21.15], [-8.08, 3.11, 21.45], [-4.69, -0.53, 21.46], [-5.38, 1.74, 22.26], [-7.32, 5.51, 22.41], [-6.37, 3.5, 22.63], [-1.3, -0.27, 22.54], [-7.77, 0.95, 23.06], [-4.65, -2.85, 23.13], [-0.5, -0.25, 24.2], [-7.22, 3.63, 24.55], [-8.93, 4.64, 24.72], [-9.3, 0.89, 24.34], [-2.91, -1.18, 25.23], [-9.44, 2.67, 25.17], [-10.86, -3.15, 7.32], [-1.26, 0.84, 7.26], [-11.09, -1.15, 7.9], [-11.35, -4.86, 7.99], [-2.99, 2.98, 8.39], [-14.41, -0.56, 8.5], [-10.46, -5.14, 9.64], [-12.07, -1.46, 9.63], [-13.74, -0.53, 10.21], [-3.69, 3.16, 10.26], [-2.83, 1.18, 10.46], [-4.59, 4.99, 10.5], [-10.28, -0.15, 11.29], [-12.02, -3.77, 11.34], [-11.19, -5.82, 11.55], [-11.2, -2.1, 11.56], [-12.81, -1.09, 12.07], [-4.48, 2.64, 12.19], [-10.44, -2.16, 13.28], [-2.07, 1.58, 13.37], [-3.67, 2.6, 13.88], [-13.8, -1.12, 13.89], [-12.98, -3.14, 14.11], [-4.61, 0.67, 14.14], [-10.27, -4.5, 14.98], [-12.08, -0.68, 15.01], [-11.26, -2.7, 15.23], [-1.13, 1.01, 15.23], [-2.73, 2.04, 15.75], [-4.54, 5.78, 15.84], [-10.44, -6.48, 16.95], [-12.24, -2.74, 17.04], [-13.85, -1.72, 17.56], [-3.72, 2.0, 17.56], [-13.08, -0.02, 17.78], [-4.71, 3.79, 17.81], [-10.37, -1.38, 18.65], [-2.0, 2.43, 18.68], [-1.18, 0.42, 18.9], [-11.31, -3.31, 18.91], [-12.91, -2.29, 19.42], [-4.54, 1.45, 19.52], [-10.54, -3.36, 20.68], [-2.13, 0.43, 20.74], [-3.77, 1.46, 21.21], [-3.9, 5.13, 21.15], [-3.01, 3.15, 21.5], [-14.92, -0.46, 21.45], [-10.22, -5.62, 22.59], [-12.27, -1.89, 22.32], [-11.34, -3.81, 22.65], [-11.48, -0.23, 22.42], [-2.78, 0.91, 23.11], [-4.74, 4.78, 23.15], [-11.02, -0.28, 24.3], [-12.37, -3.59, 24.49], [-3.95, 4.46, 24.8], [-3.75, 0.84, 24.9], [-13.43, -0.96, 25.41], [-4.79, 2.7, 24.77], [-5.77, -3.15, 7.32], [-11.43, 0.84, 7.26], [-6.0, -1.15, 7.9], [-11.44, 2.58, 7.99], [-7.98, -4.46, 8.39], [-9.32, -0.56, 8.5], [-10.56, 2.3, 9.64], [-6.98, -1.46, 9.63], [-8.65, -0.53, 10.21], [-8.68, -4.28, 10.26], [-13.01, 1.18, 10.46], [-9.58, -2.45, 10.5], [-5.19, -0.15, 11.29], [-6.93, -3.77, 11.34], [-11.29, 1.62, 11.55], [-6.11, -2.1, 11.56], [-7.72, -1.09, 12.07], [-9.47, -4.8, 12.19], [-5.35, -2.16, 13.28], [-12.24, 1.58, 13.37], [-8.66, -4.84, 13.88], [-8.71, -1.12, 13.89], [-7.89, -3.14, 14.11], [-9.6, -6.77, 14.14], [-10.37, 2.95, 14.98], [-6.99, -0.68, 15.01], [-6.17, -2.7, 15.23], [-11.31, 1.01, 15.23], [-7.73, -5.4, 15.75], [-9.53, -1.66, 15.84], [-10.53, 0.96, 16.95], [-7.16, -2.74, 17.04], [-8.76, -1.72, 17.56], [-8.71, -5.44, 17.56], [-7.99, -0.02, 17.78], [-9.7, -3.65, 17.81], [-5.28, -1.38, 18.65], [-6.99, -5.01, 18.68], [-11.35, 0.42, 18.9], [-6.22, -3.31, 18.91], [-7.82, -2.29, 19.42], [-9.53, -5.99, 19.52], [-5.48, -3.41, 20.66], [-12.35, 0.42, 20.7], [-8.81, -5.98, 21.21], [-8.79, -2.33, 21.24], [-8.0, -4.29, 21.42], [-9.78, -0.52, 21.53], [-10.31, 1.69, 22.54], [-7.18, -1.88, 22.56], [-6.3, -4.0, 22.57], [-6.22, -0.2, 22.64], [-12.95, 0.94, 23.0], [-9.67, -2.8, 23.33], [-5.34, -0.24, 24.24], [-7.28, -4.05, 24.33], [-8.39, -2.6, 24.78], [-9.18, -6.33, 24.39], [-8.43, -0.69, 25.24], [-10.07, -5.05, 25.64], [-11.89, 0.59, 37.54], [-2.32, 2.07, 37.51], [-8.02, -4.29, 37.27], [-4.25, 4.15, 37.31], [-10.41, -4.63, 36.42], [-13.25, -1.07, 36.42], [-9.33, -6.64, 36.92], [-11.75, -2.8, 36.89], [-5.58, 5.97, 35.88], [-9.27, -2.43, 35.83], [-1.58, 0.94, 35.48], [-11.1, -0.47, 35.5], [-13.6, -2.27, 34.52], [-9.2, -4.65, 34.49], [-11.8, -4.17, 34.43], [-13.23, 0.43, 34.42], [-10.74, 0.85, 33.53], [-2.92, 0.99, 33.52], [-4.27, 2.8, 33.62], [-1.72, -0.95, 33.61], [-11.9, -1.29, 32.74], [-10.62, -6.0, 32.76], [-10.16, -3.31, 32.57], [-14.52, -0.92, 32.56], [-12.02, 0.95, 31.55], [-2.61, 2.28, 31.55], [-8.12, -4.16, 31.35], [-4.35, 4.29, 31.36], [-10.51, -4.58, 30.59], [-13.25, -0.98, 30.6], [-9.35, -6.55, 30.52], [-11.82, -2.74, 30.55], [-5.75, 6.07, 29.64], [-9.32, -2.32, 29.62], [-1.71, 0.97, 29.61], [-11.03, -0.41, 29.62], [-13.6, -2.18, 28.65], [-9.18, -4.69, 28.65], [-11.75, -4.17, 28.33], [-13.06, 0.36, 28.39], [-10.74, 0.83, 27.69], [-3.0, 1.02, 27.71], [-4.15, 2.99, 27.68], [-2.03, -1.05, 26.84], [-11.73, -0.4, 25.96], [-10.78, -6.15, 26.95], [-9.97, -3.52, 26.58], [-14.61, -0.91, 26.83], [-6.85, 4.31, 37.54], [-7.36, -1.65, 37.51], [-2.98, -0.57, 37.27], [-9.29, 0.43, 37.31], [-5.37, -0.91, 36.42], [-8.2, 2.65, 36.42], [-4.29, -2.92, 36.92], [-6.71, 0.92, 36.89], [-10.62, 2.24, 35.88], [-4.23, 1.3, 35.83], [-6.62, -2.78, 35.48], [-6.06, 3.25, 35.5], [-8.56, 1.45, 34.52], [-4.16, -0.93, 34.49], [-6.76, -0.44, 34.43], [-8.19, 4.15, 34.42], [-5.7, 4.58, 33.53], [-7.96, -2.73, 33.52], [-9.31, -0.92, 33.62], [-6.76, -4.67, 33.61], [-6.86, 2.43, 32.74], [-5.58, -2.28, 32.76], [-5.12, 0.41, 32.57], [-9.48, 2.8, 32.56], [-6.96, 4.66, 31.52], [-7.65, -1.48, 31.52], [-3.05, -0.46, 31.35], [-9.39, 0.54, 31.39], [-5.44, -0.91, 30.58], [-8.19, 2.71, 30.5], [-4.23, -2.82, 30.43], [-6.83, 0.9, 30.55], [-10.67, 2.27, 29.73], [-4.32, 1.29, 29.76], [-6.72, -2.89, 29.61], [-6.0, 3.35, 29.58], [-8.58, 1.3, 28.61], [-4.17, -0.97, 28.5], [-6.88, -0.7, 28.42], [-7.97, 4.04, 28.17], [-5.62, 4.72, 27.58], [-8.0, -2.81, 27.65], [-9.16, -0.84, 27.0], [-6.92, -4.8, 27.33], [-6.21, 3.04, 25.96], [-5.66, -2.45, 26.81], [-5.3, 0.81, 27.2], [-9.63, 2.62, 26.86]], "relaxed_positions_A": [[-5.86, 4.29, 7.32], [-6.35, 0.84, 7.26], [-6.1, 6.29, 7.9], [-6.36, 2.58, 7.99], [-8.08, 2.98, 8.39], [-4.24, -0.56, 8.5], [-5.47, 2.3, 9.64], [-7.08, 5.98, 9.63], [-3.57, -0.53, 10.21], [-8.78, 3.16, 10.26], [-7.92, 1.18, 10.46], [-4.49, -2.45, 10.5], [-5.28, 7.29, 11.29], [-7.03, 3.67, 11.34], [-6.2, 1.62, 11.55], [-6.21, 5.34, 11.56], [-2.63, -1.09, 12.07], [-9.57, 2.64, 12.19], [-5.44, 5.28, 13.28], [-7.16, 1.58, 13.37], [-8.76, 2.6, 13.88], [-3.62, -1.12, 13.89], [-7.99, 4.3, 14.11], [-9.7, 0.67, 14.14], [-5.28, 2.95, 14.98], [-1.9, -0.68, 15.01], [-6.26, 4.74, 15.23], [-6.22, 1.01, 15.23], [-7.82, 2.04, 15.75], [-4.45, -1.66, 15.84], [-5.44, 0.96, 16.95], [-7.25, 4.7, 17.04], [-3.67, -1.72, 17.56], [-8.81, 2.0, 17.56], [-2.9, -0.02, 17.78], [-9.8, 3.79, 17.81], [-5.37, 6.06, 18.65], [-7.09, 2.43, 18.68], [-6.26, 0.42, 18.9], [-6.31, 4.13, 18.91], [-7.92, 5.16, 19.42], [-9.63, 1.45, 19.52], [-5.59, 4.08, 20.64], [-7.26, 0.33, 20.7], [-8.79, 1.38, 21.2], [-3.75, -2.36, 21.21], [-8.06, 3.09, 21.48], [-4.68, -0.56, 21.47], [-5.38, 1.73, 22.25], [-7.28, 5.53, 22.46], [-6.34, 3.49, 22.65], [-1.24, -0.23, 22.61], [-7.81, 0.88, 23.08], [-4.62, -2.9, 23.12], [-0.32, -0.07, 24.18], [-7.24, 3.56, 24.54], [-8.9, 4.63, 24.72], [-9.33, 0.88, 24.41], [-2.92, -1.18, 25.27], [-9.46, 2.68, 25.24], [-10.86, -3.15, 7.32], [-1.26, 0.84, 7.26], [-11.09, -1.15, 7.9], [-11.35, -4.86, 7.99], [-2.99, 2.98, 8.39], [-14.41, -0.56, 8.5], [-10.46, -5.14, 9.64], [-12.07, -1.46, 9.63], [-13.74, -0.53, 10.21], [-3.69, 3.16, 10.26], [-2.83, 1.18, 10.46], [-4.59, 4.99, 10.5], [-10.28, -0.15, 11.29], [-12.02, -3.77, 11.34], [-11.19, -5.82, 11.55], [-11.2, -2.1, 11.56], [-12.81, -1.09, 12.07], [-4.48, 2.64, 12.19], [-10.44, -2.16, 13.28], [-2.07, 1.58, 13.37], [-3.67, 2.6, 13.88], [-13.8, -1.12, 13.89], [-12.98, -3.14, 14.11], [-4.61, 0.67, 14.14], [-10.27, -4.5, 14.98], [-12.08, -0.68, 15.01], [-11.26, -2.7, 15.23], [-1.13, 1.01, 15.23], [-2.73, 2.04, 15.75], [-4.54, 5.78, 15.84], [-10.44, -6.48, 16.95], [-12.24, -2.74, 17.04], [-13.85, -1.72, 17.56], [-3.72, 2.0, 17.56], [-13.08, -0.02, 17.78], [-4.71, 3.79, 17.81], [-10.37, -1.38, 18.65], [-2.0, 2.43, 18.68], [-1.18, 0.42, 18.9], [-11.31, -3.31, 18.91], [-12.91, -2.29, 19.42], [-4.54, 1.45, 19.52], [-10.52, -3.35, 20.62], [-2.11, 0.42, 20.74], [-3.74, 1.43, 21.22], [-3.9, 5.14, 21.17], [-3.02, 3.13, 21.46], [-14.92, -0.47, 21.42], [-10.19, -5.58, 22.5], [-12.3, -1.92, 22.31], [-11.26, -3.76, 22.61], [-11.45, -0.28, 22.47], [-2.78, 0.88, 23.13], [-4.75, 4.77, 23.13], [-11.06, -0.33, 24.35], [-12.36, -3.77, 24.4], [-3.88, 4.38, 24.74], [-3.76, 0.84, 24.95], [-13.39, -1.27, 25.57], [-4.84, 2.68, 24.74], [-5.77, -3.15, 7.32], [-11.43, 0.84, 7.26], [-6.0, -1.15, 7.9], [-11.44, 2.58, 7.99], [-7.98, -4.46, 8.39], [-9.32, -0.56, 8.5], [-10.56, 2.3, 9.64], [-6.98, -1.46, 9.63], [-8.65, -0.53, 10.21], [-8.68, -4.28, 10.26], [-13.01, 1.18, 10.46], [-9.58, -2.45, 10.5], [-5.19, -0.15, 11.29], [-6.93, -3.77, 11.34], [-11.29, 1.62, 11.55], [-6.11, -2.1, 11.56], [-7.72, -1.09, 12.07], [-9.47, -4.8, 12.19], [-5.35, -2.16, 13.28], [-12.24, 1.58, 13.37], [-8.66, -4.84, 13.88], [-8.71, -1.12, 13.89], [-7.89, -3.14, 14.11], [-9.6, -6.77, 14.14], [-10.37, 2.95, 14.98], [-6.99, -0.68, 15.01], [-6.17, -2.7, 15.23], [-11.31, 1.01, 15.23], [-7.73, -5.4, 15.75], [-9.53, -1.66, 15.84], [-10.53, 0.96, 16.95], [-7.16, -2.74, 17.04], [-8.76, -1.72, 17.56], [-8.71, -5.44, 17.56], [-7.99, -0.02, 17.78], [-9.7, -3.65, 17.81], [-5.28, -1.38, 18.65], [-6.99, -5.01, 18.68], [-11.35, 0.42, 18.9], [-6.22, -3.31, 18.91], [-7.82, -2.29, 19.42], [-9.53, -5.99, 19.52], [-5.46, -3.42, 20.64], [-12.31, 0.36, 20.68], [-8.73, -6.04, 21.18], [-8.79, -2.35, 21.38], [-7.94, -4.35, 21.41], [-9.78, -0.51, 21.49], [-10.33, 1.67, 22.57], [-7.1, -1.92, 22.59], [-6.32, -4.0, 22.66], [-6.22, -0.21, 22.65], [-12.99, 0.81, 22.97], [-9.65, -2.79, 23.21], [-5.33, -0.24, 24.23], [-7.56, -4.3, 24.28], [-8.23, -2.64, 25.11], [-9.12, -5.88, 24.27], [-8.51, -0.7, 25.33], [-10.2, -4.99, 25.69], [-11.96, 0.51, 37.63], [-2.38, 1.99, 37.6], [-8.09, -4.37, 37.36], [-4.31, 4.06, 37.4], [-10.48, -4.71, 36.5], [-13.31, -1.15, 36.51], [-9.39, -6.72, 37.01], [-11.81, -2.88, 36.98], [-5.64, 5.88, 35.96], [-9.33, -2.51, 35.91], [-1.64, 0.86, 35.57], [-11.16, -0.56, 35.58], [-13.66, -2.35, 34.6], [-9.26, -4.73, 34.58], [-11.87, -4.25, 34.52], [-13.3, 0.35, 34.51], [-10.8, 0.77, 33.62], [-2.98, 0.91, 33.61], [-4.33, 2.72, 33.71], [-1.78, -1.03, 33.7], [-11.96, -1.37, 32.83], [-10.69, -6.08, 32.85], [-10.22, -3.39, 32.65], [-14.58, -1.0, 32.65], [-12.08, 0.86, 31.62], [-2.66, 2.21, 31.63], [-8.16, -4.23, 31.43], [-4.42, 4.19, 31.43], [-10.56, -4.65, 30.66], [-13.32, -1.06, 30.68], [-9.38, -6.6, 30.59], [-11.9, -2.82, 30.64], [-5.87, 6.02, 29.72], [-9.4, -2.42, 29.65], [-1.78, 0.94, 29.66], [-11.09, -0.49, 29.66], [-13.74, -2.2, 28.73], [-9.26, -4.79, 28.66], [-11.79, -4.22, 28.41], [-13.12, 0.32, 28.43], [-10.84, 0.77, 27.74], [-3.06, 1.01, 27.76], [-4.13, 3.04, 27.67], [-2.09, -1.07, 26.92], [-11.72, -0.59, 26.04], [-10.82, -6.19, 26.94], [-10.15, -3.44, 26.61], [-14.65, -0.98, 26.85], [-6.91, 4.23, 37.63], [-7.42, -1.73, 37.6], [-3.04, -0.65, 37.36], [-9.35, 0.34, 37.4], [-5.44, -0.99, 36.5], [-8.27, 2.57, 36.51], [-4.35, -3.0, 37.01], [-6.77, 0.84, 36.98], [-10.68, 2.16, 35.96], [-4.29, 1.21, 35.91], [-6.68, -2.87, 35.57], [-6.12, 3.16, 35.58], [-8.62, 1.37, 34.6], [-4.22, -1.01, 34.58], [-6.82, -0.53, 34.52], [-8.25, 4.07, 34.51], [-5.76, 4.49, 33.62], [-8.02, -2.81, 33.61], [-9.37, -1.0, 33.71], [-6.82, -4.76, 33.7], [-6.92, 2.35, 32.83], [-5.65, -2.36, 32.85], [-5.18, 0.33, 32.65], [-9.54, 2.72, 32.65], [-7.04, 4.58, 31.6], [-7.71, -1.54, 31.59], [-3.1, -0.53, 31.43], [-9.45, 0.45, 31.47], [-5.51, -0.97, 30.63], [-8.28, 2.63, 30.58], [-4.28, -2.88, 30.51], [-6.89, 0.84, 30.62], [-10.76, 2.22, 29.79], [-4.41, 1.26, 29.78], [-6.78, -2.92, 29.64], [-6.1, 3.28, 29.62], [-8.67, 1.25, 28.66], [-4.22, -1.01, 28.54], [-6.89, -0.71, 28.45], [-8.07, 3.99, 28.2], [-5.74, 4.67, 27.65], [-8.06, -2.86, 27.62], [-9.2, -0.83, 27.09], [-6.99, -4.86, 27.35], [-6.23, 3.03, 25.96], [-5.67, -2.51, 26.81], [-5.36, 0.89, 27.28], [-9.71, 2.57, 26.92]], "largest_force_eV_per_A": 0.073}, "notes_on_the_results": {"warnings": ["The joined cell has rearranged, moving an atom of Al in FeAl₃Si₂ by 1.3 Å, and another search could end elsewhere.", "The crystals have begun to react or mix, and the values include that. These atoms have lost at least half of their shortest bonds to their own crystal, and are bonded to the other: 1 O of ScNbO₄ (from Nb to Si)."]}, "run_times": ["structure search with the learned potential PET-MAD and D3 (276 atoms): 841 s on 16 vCPUs (AMD EPYC).", "r²SCAN+rVV10 potentials and edges of a bulk crystal in our DFT code (12 atoms): 5 s on 16 vCPUs (AMD EPYC).", "HSE06 band edges of a bulk crystal in our DFT code (12 atoms): 7 s on 16 vCPUs (AMD EPYC).", "r²SCAN+rVV10 relaxation of a slab in our DFT code, 3 runs (96 to 276 atoms): 102 to 2,847 s each on 16 vCPUs (AMD EPYC).", "r²SCAN+rVV10 single point of a slab in our DFT code (276 atoms): 480 s on 60 vCPUs (AMD EPYC).", "r²SCAN+rVV10 single point of a slab in our DFT code, 2 runs (96 to 180 atoms): 109 to 284 s each on 16 vCPUs (AMD EPYC)."]}